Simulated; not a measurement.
{"formula": "BaAuGa3", "space_group": "Cmcm", "property": "orbital make-up of the electronic states", "method": {"name": "r²SCAN, with Löwdin's projections of the states", "program": "our DFT code", "known_error": "In our tests on 61 crystals, our DFT code and VASP agreed within 0.05 eV on a centre and 1 point on a share nine times in ten, but another choice of orbitals often changes a share by 10 to 60% of itself, and typically moves a centre by 0.1 eV, or by 0.3 for an early metal's d and 0.7 for a metal's p."}, "notes": ["Our DFT code projects the states on free atoms' orbitals, made orthogonal by Löwdin's method, and our own script averages over energy, so counts and shares are approximate.", "A shell's centre is the mean energy of the middle 80% of its filled states, over all its element's atoms, and its marks are the means around their 10% and 90% points. Its count includes its share of the bonds, so a formally empty shell has one too.", "Energies are from the Fermi level, and states are counted down to −12 eV, or −17 for Ba 5p, Ga 4s and Ga 4p. A shell may have gaps between its marks, so its centre is a mean and needn't be a level. Weight in a distant band can pull a mark far out, and the centre too.", "Densities of states are of both spins, and are converged to about 5%, except beside narrow peaks and in dips. Those at the Fermi level are averaged over about 0.1 eV, so beside a steep edge they take in its tail.", "The rest of the states lies in shells that aren't named, such as most elements' outer s, or in no orbital, as between the atoms. Most metals' empty p shells aren't projected on, so their neighbours' counts and shares take in part of that weight.", "The empty d shell of Ba is projected on for the shares, and not for the counts.", "The d shell of Ba is wide enough to take in part of the neighbours' states, so its weight at the Fermi level can be too high.", "These states are calculated without spin–orbit coupling, which would split Au 5d and Ba 5p."], "caution": "The crystal's structure or ground state is in some doubt; see the notes after the results.", "values": {"filled_shells": {"Ba 5p": {"electrons_per_atom": 5.9, "centre_eV": -13.47, "lower_mark_eV": -13.6, "upper_mark_eV": -12.2}, "Au 5d": {"electrons_per_atom": 9.6, "centre_eV": -4.92, "lower_mark_eV": -6.0, "upper_mark_eV": -3.8}, "Ga 4s": {"electrons_per_atom": 1.3, "centre_eV": -6.06, "lower_mark_eV": -9.3, "upper_mark_eV": -1.8}, "Ga 4p": {"electrons_per_atom": 2.3, "centre_eV": -3.11, "lower_mark_eV": -8.5, "upper_mark_eV": -0.6}}, "states_at_the_fermi_level_per_eV_per_atom": 0.35, "mean_states_per_eV_per_atom_in_ranges_from_the_fermi_level": {"−1.5 to 0 eV": 0.46, "−0.3 to 0 eV": 0.33, "0 to 0.3 eV": 0.33, "0 to 1.5 eV": 0.31}, "shares_at_the_fermi_level_percent": {"Ga 4p": 54, "Ba 5d": 22, "Ga 4s": 11, "Au 5d": 6, "the rest": 8}, "states_at_the_fermi_level_per_eV_per_atom_of_its_element": {"Ba 5d": 0.38, "Au 5d": 0.096, "Ga 4s": 0.064, "Ga 4p": 0.31}}, "structure": {"cell": {"a": 6.553, "b": 10.876, "c": 6.295}, "sites": [["Ba", "4c", 0, 0.2374, 0.25], ["Au", "4c", 0, 0.888, 0.25], ["Ga", "4c", 0, 0.6419, 0.25], ["Ga", "8e", 0.274, 0, 0]], "relaxed_in": "r²SCAN", "starting_structure": "a guess, made by putting other elements into another crystal's structure, and relaxing or resizing it with learned potentials"}, "ground_state": {"method": "r²SCAN", "program": "our DFT code", "energy_above_hull_meV_per_atom": 0, "magnetic_order": "none"}, "notes_on_the_results": {"notes": ["Within 1.5 eV of the Fermi level the density of states, per eV and atom and averaged over about 0.1 eV, is highest (0.61) at −1.20 eV. It stays above half of that from −2.08 to +0.88 eV, which reaches beyond those 1.5 eV. Within 1.5 eV of the Fermi level it is lowest (0.20) at +1.10 eV.", "The remaining notes are on the crystal's structure and ground state.", "Learned potentials relaxed some other structures of this formula and put them higher, and DFT didn't calculate them, so one may still be lower."]}, "run_times": {"this_property": ["Our DFT code, r²SCAN single point with density of states, 2 runs (10 atoms, 294 k-points, 1,584-point k-mesh for the density of states): 33 to 37 s each on 16 vCPUs (AMD EPYC).", "Of these, the runs added for the analysis of the shells (methods run: r²SCAN) used 9.9 vCPU-minutes.", "Of these, the runs added for the analysis of the Fermi level (methods run: r²SCAN) used 8.8 vCPU-minutes.", "A calculation may also rest on runs that weren't added for it."]}}